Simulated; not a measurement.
{"formula": "Ca4AlSn3", "space_group": "Pmm2", "property": "orbital make-up of the electronic states", "method": {"name": "r²SCAN, with Löwdin's projections of the states", "program": "our DFT code", "known_error": "In our tests on 61 crystals, our DFT code and VASP agreed within 0.05 eV on a centre and 1 point on a share nine times in ten, but another choice of orbitals often changes a share by 10 to 60% of itself, and typically moves a centre by 0.1 eV, or by 0.3 for an early metal's d and 0.7 for a metal's p."}, "notes": ["Our DFT code projects the states on free atoms' orbitals, made orthogonal by Löwdin's method, and our own script averages over energy, so counts and shares are approximate.", "A shell's centre is the mean energy of the middle 80% of its filled states, over all its element's atoms, and its marks are the means around their 10% and 90% points. Its count includes its share of the bonds, so a formally empty shell has one too.", "Energies are from the Fermi level, and states are counted down to −17 eV. A shell may have gaps between its marks, so its centre is a mean and needn't be a level. Weight in a distant band can pull a mark far out, and the centre too.", "Densities of states are of both spins, and are converged to about 5%, except beside narrow peaks and in dips. Those at the Fermi level are averaged over about 0.1 eV, so beside a steep edge they take in its tail.", "The rest of the states lies in shells that aren't named, such as most elements' outer s, or in no orbital, as between the atoms. Most metals' empty p shells aren't projected on, so their neighbours' counts and shares take in part of that weight.", "The empty d shell of Ca is projected on for the shares, and not for the counts.", "The d shell of Ca is wide enough to take in part of the neighbours' states, so its weight at the Fermi level can be too high.", "These states are calculated without spin–orbit coupling, which would split Sn 5p."], "structure": {"cell": {"a": 4.39, "b": 4.761, "c": 11.439}, "sites": [["Ca", "1a", 0, 0, 0], ["Ca", "1b", 0, 0.5, 0.4942], ["Ca", "1c", 0.5, 0, 0.7245], ["Ca", "1d", 0.5, 0.5, 0.2276], ["Al", "1a", 0, 0, 0.2868], ["Sn", "1b", 0, 0.5, 0.7783], ["Sn", "1c", 0.5, 0, 0.4372], ["Sn", "1d", 0.5, 0.5, 0.944]], "relaxed_in": "r²SCAN", "starting_structure": "a guess, made by putting other elements into a known structure and scaling its cell"}, "values": {"filled_shells": {"Al 3p": {"electrons_per_atom": 2.9, "centre_eV": -1.7, "lower_mark_eV": -5.5, "upper_mark_eV": -0.5}, "Sn 5s": {"electrons_per_atom": 1.6, "centre_eV": -7.48, "lower_mark_eV": -9.4, "upper_mark_eV": -4.0}, "Sn 5p": {"electrons_per_atom": 3.6, "centre_eV": -2.23, "lower_mark_eV": -4.9, "upper_mark_eV": -0.8}}, "states_at_the_fermi_level_per_eV_per_atom": 0.25, "mean_states_per_eV_per_atom_in_ranges_from_the_fermi_level": {"−1.5 to 0 eV": 0.47, "−0.3 to 0 eV": 0.21, "0 to 0.3 eV": 0.34, "0 to 1.5 eV": 0.54}, "shares_at_the_fermi_level_percent": {"Ca 3d": 46, "Sn 5p": 26, "Al 3p": 18, "Sn 5s": 2, "the rest": 8}, "states_at_the_fermi_level_per_eV_per_atom_of_its_element": {"Ca 3d": 0.23, "Al 3p": 0.36, "Sn 5s": 0.012, "Sn 5p": 0.17}}, "ground_state": {"method": "r²SCAN", "program": "our DFT code", "energy_above_hull_meV_per_atom": 23, "magnetic_order": "none"}, "notes_on_the_results": {"notes": ["Within 1.5 eV of the Fermi level the density of states, per eV and atom and averaged over about 0.1 eV, is highest (0.66) at the lower end of that range. Within 1.5 eV of the Fermi level it is lowest (0.21) at −0.20 eV."]}, "run_times": {"this_property": ["Our DFT code, r²SCAN single point with density of states, 2 runs (8 atoms, 192 k-points, 1,260-point k-mesh for the density of states): 22 to 70 s each on 16 vCPUs.", "Of these, the runs added for the analysis of the shells (methods run: r²SCAN) used 5.9 vCPU-minutes.", "Of these, the runs added for the analysis of the Fermi level (methods run: r²SCAN) used 19 vCPU-minutes.", "A calculation may also rest on runs that weren't added for it."]}}